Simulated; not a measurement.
{"property": "how strain changes a point defect's energies", "host": "wurtzite GaN", "formula": "GaN", "defect": "F on a site of N paired with S on a site of N", "symbol": "F_N–S_N", "method": "Plane-wave PAW DFT, in a supercell of 156 sites with one k-point away from Γ, Gaussian smearing of 0.01 eV and no symmetry, at 0 K and without vibrations, dispersion or spin–orbit coupling. Each charge starts from its own lowest site, structure and spin, which a search of many sites, rebonded shapes and random moves had found in r²SCAN and HSE06, without strain and with an older build. HSE06 relaxed the atoms to 0.005 eV/Å without strain, and to 0.01 at each strain of the series. DD-r²SCAN and r²SCAN each moved the atoms again, without strain. Each method has its own lattice and elastic constants, and its cutoff's middle is 510 eV in HSE06, 570 eV in DD-r²SCAN and 570 eV in r²SCAN. DD-r²SCAN is a dielectric-dependent global hybrid on r²SCAN, whose 18.4% of exact exchange is the inverse of r²SCAN's optical permittivity. G₀W₀ gives only the slope of the host's gap, on r²SCAN's orbitals and lattice and among 6×6×2 k-points, and warned that its gap or screening isn't converged. Each relaxed cell was searched for lower electronic states. A strained one starts from the unstrained structure and magnetic order, so another form may come lower under strain. Dipoles come from the stress less the perfect supercell's, averaged over the defect's own symmetry. Charged formation energies have Kumagai and Oba's correction, with r²SCAN's static permittivity and its slope in the strain. Their dipoles take the band edge's own slope, in place of the program's estimated offset.", "known_error": "Against measurements, and as a share of their mean size, HSE06 missed the volumes of 12 dopants in Si, Ge, GaAs and diamond by 20% on average, the pressure shifts of 16 levels in Si, Ge, GaAs and InP by 19%, and the traceless dipoles of 6 defects in Si and diamond by 26%, with every clear sign right. Most of those levels' shifts are largely the band's own. No other host was checked, and so no oxide or nitride.", "definitions": "Strain and stress are positive in tension. The conventional cell's a lies along x and its b in the plane of x and y, and tensors are listed as xx, yy, zz, yz, xz and xy. The elastic dipole is minus the formation energy's slope in the strain, with the atoms' chemical potentials fixed. The relaxation volume is that energy's slope in the pressure, where 1 Å³ is 6.24 meV/GPa. It's the crystal's change of volume at a fixed number of sites. An atom's listed neighbours are only its nearest, and may leave out bonds that are over about a tenth longer. A charged defect's values depend on where its electrons go, and have the Fermi level tied to the valence band's top unless they name the conduction band. Where a strain splits either edge, dipoles and slopes take its mean, while the series takes the highest valence state and the lowest conduction one. Under biaxial strain the crystal is a film on the named plane with a free face, and under uniaxial stress a bar along the named direction with free sides, both by linear elasticity. Slopes are for the printed orientation under each equivalent plane or direction. The series takes at each sign the one that lowers the energy most, as if the defect could turn. Each charge is oriented and turned by itself, so the difference of two charges' printed slopes needn't be a level's. The values hold only for the printed form and its copies under the host's symmetry. Any form on an unlike site or along an unlike bond (basal instead of along c, or the reverse) wasn't strained, though it can lie close in energy and have slopes of the other sign.", "notes": ["At the charge +3: In the search this pair lay above its separated parts at every Fermi level, so it isn't bound, and would last only while they can't move."], "host_crystal": {"space_group": "P6_3mc", "a_b_c_Å": {"HSE06": [3.185, 3.185, 5.178], "DD-r²SCAN": [3.171, 3.171, 5.157], "r²SCAN": [3.184, 3.184, 5.184]}, "volume_per_atom_Å3": {"HSE06": 11.37, "DD-r²SCAN": 11.23, "r²SCAN": 11.38}, "bulk_modulus_GPa": {"HSE06": 199, "DD-r²SCAN": 209, "r²SCAN": 196}, "elastic_constants_in_HSE06_GPa": {"C11": 368, "C12": 134, "C13": 96, "C33": 402, "C44": 101, "C66": 117}, "band_gap_eV": {"HSE06": 3.22, "DD-r²SCAN": 3.81, "r²SCAN": 2.37}, "gap_under_pressure_meV_per_GPa": {"HSE06": 38.6, "DD-r²SCAN": 37.6, "r²SCAN": 35.7, "G₀W₀": 46.2}, "dipole_to_add_per_unit_charge_for_the_conduction_band_in_HSE06_eV": [5.9, 5.9, 11.2, 0.0, 0.0, 0.0]}, "states": [{"charge": 3, "net_spin_μB": 0, "structure_in_HSE06": {"point_group_within_0.1_Å": "m", "in_words": "One S has 4 Ga at 2.23 to 2.28 Å, and lies on a site of N, which in the perfect crystal has 4 neighbours at a mean 1.95 Å. One F has 1 Ga at 2.08 Å and 3 Ga at 2.27 Å, and lies on a site of N, which in the perfect crystal has 4 neighbours at a mean 1.95 Å. The host's other largest moves are Ga by 0.39 Å, Ga by 0.35 Å, Ga by 0.32 Å and Ga by 0.30 Å.", "nearest_atoms_Å": ["F 0.00 0.89 -1.29", "S 0.00 -0.89 1.29", "Ga 0.00 -1.16 -0.93", "Ga -1.83 1.98 -0.52", "Ga 0.00 1.22 2.08", "Ga 0.01 0.92 -3.55", "Ga 1.83 1.98 -0.52", "Ga -1.84 -1.98 2.08", "Ga 1.84 -1.98 2.08"]}, "Bader_charges_and_volumes_in_HSE06": "S -1.05 e and 20.9 Å³; F -0.84 e and 12.6 Å³; the perfect host's Ga +1.69 e and 9.1 Å³; the perfect host's N -1.69 e and 13.7 Å³", "elastic_dipole_eV": {"HSE06": [29.3, 28.9, 18.6, 1.5, 0.0, 0.0], "DD-r²SCAN": [30.0, 29.6, 18.8, 1.5, 0.0, 0.0], "r²SCAN": [29.7, 29.4, 18.5, 1.5, 0.0, 0.0]}, "relaxation_volume_Å3": {"HSE06": 20.6, "DD-r²SCAN": 20.0, "r²SCAN": 21.1}, "relaxation_volume_with_the_Fermi_level_at_the_conduction_band_Å3": {"HSE06": 39.2, "DD-r²SCAN": 38.1, "r²SCAN": 38.3}, "slopes_of_the_formation_energy": {"meV_per_%_of_biaxial_strain": {"(0 0 1)": {"HSE06": -493, "DD-r²SCAN": -505, "r²SCAN": -504}}, "meV_per_%_of_strain_under_uniaxial_stress": {"[1 0 0]": {"HSE06": -170, "DD-r²SCAN": -172, "r²SCAN": -172}, "[1 1 0], [0 1 0]": {"HSE06": -166, "DD-r²SCAN": -169, "r²SCAN": -169}}}}, {"charge": 1, "net_spin_μB": 0, "structure_in_HSE06": {"point_group_within_0.1_Å": "1", "in_words": "One S has 4 Ga at 2.27 to 2.38 Å, and lies 0.21 Å from a site of N, which in the perfect crystal has 4 neighbours at a mean 1.95 Å. One F has 2 Ga at 1.91 to 1.93 Å, and lies 0.84 Å from a site of N, which in the perfect crystal has 4 neighbours at a mean 1.95 Å. The host's other largest moves are Ga by 0.65 Å, Ga by 0.37 Å and Ga by 0.31 Å.", "nearest_atoms_Å": ["S 1.02 1.04 0.26", "F -1.02 -1.04 -0.26", "Ga -2.39 -0.43 0.93", "Ga -0.59 -1.48 -2.09", "Ga -0.75 2.26 0.95", "Ga 1.05 1.23 -2.00", "Ga 2.84 2.24 0.96", "Ga 1.01 -1.22 1.05"]}, "Bader_charges_and_volumes_in_HSE06": "S -1.05 e and 21.0 Å³; F -0.86 e and 10.9 Å³", "elastic_dipole_eV": {"HSE06": [23.9, 20.3, 24.9, -2.4, 1.7, -7.0], "DD-r²SCAN": [24.5, 20.8, 25.5, -2.5, 1.8, -7.3], "r²SCAN": [23.7, 20.2, 24.6, -2.3, 1.6, -6.9]}, "relaxation_volume_Å3": {"HSE06": 18.6, "DD-r²SCAN": 18.1, "r²SCAN": 18.6}, "relaxation_volume_with_the_Fermi_level_at_the_conduction_band_Å3": {"HSE06": 24.7, "DD-r²SCAN": 24.1, "r²SCAN": 24.3}, "slopes_of_the_formation_energy": {"meV_per_%_of_biaxial_strain": {"(0 0 1)": {"HSE06": -322, "DD-r²SCAN": -329, "r²SCAN": -323}}, "meV_per_%_of_strain_under_uniaxial_stress": {"[1 0 0]": {"HSE06": -133, "DD-r²SCAN": -135, "r²SCAN": -132}, "[1 1 0]": {"HSE06": -18, "DD-r²SCAN": -15, "r²SCAN": -18}, "[0 1 0]": {"HSE06": -177, "DD-r²SCAN": -182, "r²SCAN": -177}}}}], "levels": [{"transition": "(+3/+1)", "notes": ["These charges' lowest forms are different centres, on unlike sites, along unlike axes or with their parts exchanged. So this level and its shifts hold only if the defect can move from one to the other."], "above_the_valence_band_eV": {"HSE06": 1.85, "DD-r²SCAN": 2.06, "r²SCAN": 1.27}, "growth_of_its_distance_from_the_valence_band_meV_per_GPa": {"HSE06": -6, "DD-r²SCAN": -6, "r²SCAN": -8}, "growth_of_its_distance_from_the_conduction_band_meV_per_GPa": {"HSE06": 45, "DD-r²SCAN": 44, "r²SCAN": 43}}], "agreement_of_the_methods": "Each of the defect's volumes and slopes has 3 methods. Of the 13 that aren't close to zero, they agree on every sign, and their range is a median 3% of the largest size. They agree on the order of the charges' volumes.", "series_in_HSE06": {"hydrostatic_pressure": {"volume_change_%": [-1.5, 0.0, 1.5], "pressure_GPa": [3.09, 0.0, -2.88], "band_gap_eV": [3.341, 3.225, 3.11], "charge_+3": {"change_in_formation_energy_meV": [385, 0, -378], "the_same_at_the_conduction_band_meV": [733, 0, -723], "mean_distance_from_S_to_its_4_nearest_Ga_Å": [2.252, 2.262, 2.273], "mean_distance_from_F_to_its_4_nearest_Ga_Å": [2.2, 2.218, 2.235]}, "charge_+1": {"change_in_formation_energy_meV": [348, 0, -342], "the_same_at_the_conduction_band_meV": [464, 0, -457], "mean_distance_from_S_to_its_4_nearest_Ga_Å": [2.289, 2.301, 2.314], "mean_distance_from_F_to_its_2_nearest_Ga_Å": [1.912, 1.919, 1.926]}, "(+3/+1)_between_different_centres_above_the_valence_band_eV": [1.827, 1.846, 1.864]}, "biaxial_strain_on_(0 0 1)": {"strain_%": [-2.0, -1.0, 0.0, 1.0, 2.0], "stress_GPa": [-9.77, -4.71, 0.0, 4.37, 8.4], "volume_change_per_unit_strain": 1.52, "band_gap_eV": [3.321, 3.282, 3.225, 3.094, 2.944], "rise_of_the_valence_top_beyond_its_mean_slope_meV": [15, 4, 0, 62, 137], "charge_+3": {"change_in_formation_energy_meV": [1010, 499, 0, -312, -594], "the_same_at_the_conduction_band_meV": [1298, 670, 0, -705, -1436], "mean_distance_from_S_to_its_4_nearest_Ga_Å": [2.239, 2.25, 2.262, 2.275, 2.288], "mean_distance_from_F_to_its_4_nearest_Ga_Å": [2.183, 2.2, 2.218, 2.236, 2.256]}, "charge_+1": {"change_in_formation_energy_meV": [617, 317, 0, -268, -536], "the_same_at_the_conduction_band_meV": [713, 374, 0, -399, -817], "mean_distance_from_S_to_its_4_nearest_Ga_Å": [2.273, 2.287, 2.301, 2.316, 2.331], "mean_distance_from_F_to_its_2_nearest_Ga_Å": [1.911, 1.915, 1.919, 1.924, 1.929]}, "(+3/+1)_between_different_centres_above_the_valence_band_eV": [1.65, 1.755, 1.846, 1.867, 1.874]}, "uniaxial_stress_along_[1 0 0]_unless_another_is_named": {"strain_%": [-1.0, 0.0, 1.0], "stress_GPa": [-3.15, 0.0, 3.02], "volume_change_per_unit_strain": 0.52, "band_gap_eV": [3.206, 3.225, 3.166], "rise_of_the_valence_top_beyond_its_mean_slope_meV": [39, 0, 36], "charge_+3": {"direction": ["[1 1 0]", null, "[1 0 0]"], "change_in_formation_energy_meV": [278, 0, -68], "the_same_at_the_conduction_band_meV": [221, 0, -245], "mean_distance_from_S_to_its_4_nearest_Ga_Å": [2.258, 2.262, 2.267], "mean_distance_from_F_to_its_4_nearest_Ga_Å": [2.212, 2.218, 2.225]}, "charge_+1": {"direction": ["[1 1 0]", null, "[0 1 0]"], "change_in_formation_energy_meV": [54, 0, -144], "the_same_at_the_conduction_band_meV": [35, 0, -203], "mean_distance_from_S_to_its_4_nearest_Ga_Å": [2.295, 2.301, 2.307], "mean_distance_from_F_to_its_2_nearest_Ga_Å": [1.916, 1.919, 1.922]}, "(+3/+1)_between_different_centres_above_the_valence_band_eV": [1.733, 1.846, 1.808]}}, "run_times": ["HSE06 relaxation and search for lower states of the perfect supercell, in the DFT code (156 atoms): 30 s on one H200.", "HSE06 relaxation and search for lower states, in the DFT code, 2 runs (156 atoms): 29 to 30 s each on one H100.", "HSE06 relaxations and searches for lower states under strain of the perfect supercell, in the DFT code, 4 runs (156 atoms): 46 to 88 s each on one H200.", "HSE06 relaxations and searches for lower states under strain of the perfect supercell, in the DFT code (156 atoms): 52 s on one H100.", "HSE06 relaxations and searches for lower states under strain, in the DFT code, 2 runs (156 atoms): 183 to 192 s each on one H100.", "DD-r²SCAN relaxation and search for lower states of the perfect supercell, in the DFT code (156 atoms): 40 s on one H200.", "DD-r²SCAN relaxation and search for lower states, in the DFT code, 2 runs (156 atoms): 39 to 40 s each on one H100.", "r²SCAN relaxation and search for lower states of the perfect supercell, in the DFT code (156 atoms): 181 s on 8 vCPUs (AMD EPYC).", "r²SCAN relaxation and search for lower states, in the DFT code, 2 runs (156 atoms): 213 to 242 s each on 8 vCPUs (AMD EPYC 9755)."]}